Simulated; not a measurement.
{"series": "Selective deposition: HfCp(NMe₂)₃ [(cyclopentadienyl)tris(dimethylamido)hafnium] on a layer of IMe [1,3-dimethylimidazol-2-ylidene] on each surface", "what_changes": "the surface", "about": "These values are gathered from the members' own records, and the series may have further members that aren't given here. A pair of members is compared in the methods that have both. The methods disagree on it if two put it in opposite orders, each by more than any stated margin, and it's otherwise too close to tell if one is within that margin. Signs are counted likewise. A percentage is null where the mean size is within the margin. Agreement between methods doesn't show that they're right.", "quantities": [{"quantity": "the whole precursor's adsorption energy on the full layer, in eV", "methods_and_checks": ["Plane-wave PAW DFT on slabs in the DFT code. Learned potentials proposed the structures, r²SCAN+rVV10 converged them, and any other method is a single point on those. Energies have no zero-point terms. Each member has the fastest of its searched reactions, by transition-state theory at 250 °C and 10 Pa, so the sort can change along the series. A product can fall back until its by-product leaves, or until a further step uses it up, which is assumed to take a second. An H atom that splits off an arriving molecule on a metal is assumed not to return. The layer is one packing in a small periodic cell, on an ideal slab, and a missing molecule repeats in every cell. A real layer has a range of gaps, and boundaries and dirt, and can spread aside to make room. A co-reactant can also change it, as by hydrolysing a silane's remaining ligands. So these numbers don't say whether a real film grows. No barrier in a layer has been checked against a measurement. Forty cases on layers were searched again, from another seed and with twice the effort. In r²SCAN+rVV10, 76 bound states moved by 0.06 eV on average (5% of the binding), and three were lower by 0.2 to 0.9 eV. 126 reactions' tops moved by 0.15 eV (13% of their mean distance from the gas's level): 12 were lower by 0.2 to 1.3 eV, and 14 higher by 0.2 to 1.0. So the fastest rate at 250 °C moved over a hundredfold on 17 of 75 faces. Both searches share their potentials and their rules for sites, and can miss the same path. These are calculated steps on ideal slabs, and no forecast of whether or where a film grows, even where the methods agree. A rule that we built on such steps called 22 of 50 published cases of selective deposition rightly (44%), where always saying “no selectivity” gets 25."], "members": [{"member": "amorphous HfO₂ with 6.7 OH per nm²", "note": "It binds more strongly beyond a barrier to its entry.", "r²SCAN+rVV10": -1.37, "rev-vdW-DF2": -1.04, "optB88-vdW": -1.37, "HSE06-D3(BJ)": -1.4, "ωB97M-V": -1.43}, {"member": "amorphous SiO₂ with 4.1 OH per nm²", "r²SCAN+rVV10": -0.76, "rev-vdW-DF2": -0.54, "optB88-vdW": -0.89, "HSE06-D3(BJ)": -0.67, "ωB97M-V": -0.86}, {"member": "bare Cu(111)", "r²SCAN+rVV10": -0.83, "rev-vdW-DF2": -0.7, "optB88-vdW": -1.02}, {"member": "bare Ru(0001)", "r²SCAN+rVV10": -0.7, "rev-vdW-DF2": -0.6, "optB88-vdW": -0.86}, {"member": "bare W(110)", "r²SCAN+rVV10": -0.84, "rev-vdW-DF2": -0.71, "optB88-vdW": -1.01}], "agreement": {"margin": 0.1, "all methods": {"on_each_member's_sign": {"agree": 5, "disagree": 0}, "on_each_pair's_order": {"agree": 5, "disagree": 0, "too_close_to_tell": 5}}, "rev-vdW-DF2 against r²SCAN+rVV10": {"on_each_member's_sign": {"agree": 5, "disagree": 0}, "on_each_pair's_order": {"agree": 5, "disagree": 0, "too_close_to_tell": 5}, "mean_difference": 0.182, "mean_absolute_difference_as_percent_of_the_mean_size": 20.2, "mean_absolute_difference_in_changes_between_members_as_percent_of_their_mean_size": 38.7}, "optB88-vdW against r²SCAN+rVV10": {"on_each_member's_sign": {"agree": 5, "disagree": 0}, "on_each_pair's_order": {"agree": 6, "disagree": 0, "too_close_to_tell": 4}, "mean_difference": -0.13, "mean_absolute_difference_as_percent_of_the_mean_size": 14.4, "mean_absolute_difference_in_changes_between_members_as_percent_of_their_mean_size": 29.6}, "HSE06-D3(BJ) against r²SCAN+rVV10": {"on_each_member's_sign": {"agree": 2, "disagree": 0}, "on_each_pair's_order": {"agree": 1, "disagree": 0}, "mean_difference": 0.03, "mean_absolute_difference_as_percent_of_the_mean_size": 5.6, "mean_absolute_difference_in_changes_between_members_as_percent_of_their_mean_size": 19.7}, "ωB97M-V against r²SCAN+rVV10": {"on_each_member's_sign": {"agree": 2, "disagree": 0}, "on_each_pair's_order": {"agree": 1, "disagree": 0}, "mean_difference": -0.08, "mean_absolute_difference_as_percent_of_the_mean_size": 7.5, "mean_absolute_difference_in_changes_between_members_as_percent_of_their_mean_size": 6.6}}}, {"quantity": "the energy of the fastest reaction's top on the full layer, from the reactants, in eV", "methods_and_checks": ["Plane-wave PAW DFT on slabs in the DFT code. Learned potentials proposed the structures, r²SCAN+rVV10 converged them, and any other method is a single point on those. Energies have no zero-point terms. Each member has the fastest of its searched reactions, by transition-state theory at 250 °C and 10 Pa, so the sort can change along the series. A product can fall back until its by-product leaves, or until a further step uses it up, which is assumed to take a second. An H atom that splits off an arriving molecule on a metal is assumed not to return. The layer is one packing in a small periodic cell, on an ideal slab, and a missing molecule repeats in every cell. A real layer has a range of gaps, and boundaries and dirt, and can spread aside to make room. A co-reactant can also change it, as by hydrolysing a silane's remaining ligands. So these numbers don't say whether a real film grows. No barrier in a layer has been checked against a measurement. Forty cases on layers were searched again, from another seed and with twice the effort. In r²SCAN+rVV10, 76 bound states moved by 0.06 eV on average (5% of the binding), and three were lower by 0.2 to 0.9 eV. 126 reactions' tops moved by 0.15 eV (13% of their mean distance from the gas's level): 12 were lower by 0.2 to 1.3 eV, and 14 higher by 0.2 to 1.0. So the fastest rate at 250 °C moved over a hundredfold on 17 of 75 faces. Both searches share their potentials and their rules for sites, and can miss the same path. These are calculated steps on ideal slabs, and no forecast of whether or where a film grows, even where the methods agree. A rule that we built on such steps called 22 of 50 published cases of selective deposition rightly (44%), where always saying “no selectivity” gets 25."], "members": [{"member": "amorphous HfO₂ with 6.7 OH per nm²", "note": "O–H* + HfCp(NMe₂)₃ → O–Hf(C₅H₅)(NMe₂)₂* + HNMe₂. Its top is a constrained structure, and no saddle.", "r²SCAN+rVV10": -1.0, "rev-vdW-DF2": -0.71, "optB88-vdW": -1.06, "HSE06-D3(BJ)": -1.01, "ωB97M-V": -1.06}, {"member": "amorphous SiO₂ with 4.1 OH per nm²", "note": "O–H* + HfCp(NMe₂)₃ → O–Hf(C₅H₅)(NMe₂)₂* + HNMe₂.", "r²SCAN+rVV10": -1.06, "rev-vdW-DF2": -0.94, "optB88-vdW": -1.28, "HSE06-D3(BJ)": -1.1, "ωB97M-V": -1.05}, {"member": "bare Cu(111)", "note": "HfCp(NMe₂)₃ → C₁₁H₂₂HfN₃* + H*, by C–H scission. Its product has a HfC₁₁H₂₂N₃ with no bond to the face or the layer. Whether that would stay wasn't calculated. Somewhere on its path inhibitors have moved across the face, with no barrier calculated for that.", "r²SCAN+rVV10": 0.99, "rev-vdW-DF2": 1.29, "optB88-vdW": 0.99}, {"member": "bare Ru(0001)", "note": "HfCp(NMe₂)₃ → C₁₁H₂₂HfN₃* + H*, by C–H scission. Its top is a constrained structure, and no saddle.", "r²SCAN+rVV10": 2.98, "rev-vdW-DF2": 3.36, "optB88-vdW": 3.22}, {"member": "bare W(110)", "note": "HfCp(NMe₂)₃ → C₁₁H₂₂HfN₃* + H*, by C–H scission. Its product has a HfC₁₁H₂₂N₃ with no bond to the face or the layer. Whether that would stay wasn't calculated.", "r²SCAN+rVV10": 1.06, "rev-vdW-DF2": 1.29, "optB88-vdW": 0.96}], "agreement": {"margin": 0.1, "all methods": {"on_each_member's_sign": {"agree": 5, "disagree": 0}, "on_each_pair's_order": {"agree": 8, "disagree": 0, "too_close_to_tell": 2}}, "rev-vdW-DF2 against r²SCAN+rVV10": {"on_each_member's_sign": {"agree": 5, "disagree": 0}, "on_each_pair's_order": {"agree": 8, "disagree": 0, "too_close_to_tell": 2}, "mean_difference": 0.264, "mean_absolute_difference_as_percent_of_the_mean_size": 18.6, "mean_absolute_difference_in_changes_between_members_as_percent_of_their_mean_size": 5.8}, "optB88-vdW against r²SCAN+rVV10": {"on_each_member's_sign": {"agree": 5, "disagree": 0}, "on_each_pair's_order": {"agree": 8, "disagree": 0, "too_close_to_tell": 2}, "mean_difference": -0.028, "mean_absolute_difference_as_percent_of_the_mean_size": 8.7, "mean_absolute_difference_in_changes_between_members_as_percent_of_their_mean_size": 10.1}, "HSE06-D3(BJ) against r²SCAN+rVV10": {"on_each_member's_sign": {"agree": 2, "disagree": 0}, "on_each_pair's_order": {"agree": 0, "disagree": 0, "too_close_to_tell": 1}, "mean_difference": -0.025, "mean_absolute_difference_as_percent_of_the_mean_size": 2.4, "mean_absolute_difference_in_changes_between_members_as_percent_of_their_mean_size": null}, "ωB97M-V against r²SCAN+rVV10": {"on_each_member's_sign": {"agree": 2, "disagree": 0}, "on_each_pair's_order": {"agree": 0, "disagree": 0, "too_close_to_tell": 1}, "mean_difference": -0.025, "mean_absolute_difference_as_percent_of_the_mean_size": 3.4, "mean_absolute_difference_in_changes_between_members_as_percent_of_their_mean_size": null}}}, {"quantity": "the whole precursor's adsorption energy on the layer with one molecule missing, in eV", "methods_and_checks": ["Plane-wave PAW DFT on slabs in the DFT code. Learned potentials proposed the structures, r²SCAN+rVV10 converged them, and any other method is a single point on those. Energies have no zero-point terms. Each member has the fastest of its searched reactions, by transition-state theory at 250 °C and 10 Pa, so the sort can change along the series. A product can fall back until its by-product leaves, or until a further step uses it up, which is assumed to take a second. An H atom that splits off an arriving molecule on a metal is assumed not to return. The layer is one packing in a small periodic cell, on an ideal slab, and a missing molecule repeats in every cell. A real layer has a range of gaps, and boundaries and dirt, and can spread aside to make room. A co-reactant can also change it, as by hydrolysing a silane's remaining ligands. So these numbers don't say whether a real film grows. No barrier in a layer has been checked against a measurement. Forty cases on layers were searched again, from another seed and with twice the effort. In r²SCAN+rVV10, 76 bound states moved by 0.06 eV on average (5% of the binding), and three were lower by 0.2 to 0.9 eV. 126 reactions' tops moved by 0.15 eV (13% of their mean distance from the gas's level): 12 were lower by 0.2 to 1.3 eV, and 14 higher by 0.2 to 1.0. So the fastest rate at 250 °C moved over a hundredfold on 17 of 75 faces. Both searches share their potentials and their rules for sites, and can miss the same path. These are calculated steps on ideal slabs, and no forecast of whether or where a film grows, even where the methods agree. A rule that we built on such steps called 22 of 50 published cases of selective deposition rightly (44%), where always saying “no selectivity” gets 25."], "members": [{"member": "bare Cu(111)", "r²SCAN+rVV10": -0.99, "rev-vdW-DF2": -0.77, "optB88-vdW": -1.12}, {"member": "bare Ru(0001)", "r²SCAN+rVV10": -1.15, "rev-vdW-DF2": -0.95, "optB88-vdW": -1.31}, {"member": "bare W(110)", "r²SCAN+rVV10": -1.02, "rev-vdW-DF2": -0.82, "optB88-vdW": -1.17}], "agreement": {"margin": 0.1, "all methods": {"on_each_member's_sign": {"agree": 3, "disagree": 0}, "on_each_pair's_order": {"agree": 2, "disagree": 0, "too_close_to_tell": 1}}, "rev-vdW-DF2 against r²SCAN+rVV10": {"on_each_member's_sign": {"agree": 3, "disagree": 0}, "on_each_pair's_order": {"agree": 2, "disagree": 0, "too_close_to_tell": 1}, "mean_difference": 0.207, "mean_absolute_difference_as_percent_of_the_mean_size": 19.6, "mean_absolute_difference_in_changes_between_members_as_percent_of_their_mean_size": 12.5}, "optB88-vdW against r²SCAN+rVV10": {"on_each_member's_sign": {"agree": 3, "disagree": 0}, "on_each_pair's_order": {"agree": 2, "disagree": 0, "too_close_to_tell": 1}, "mean_difference": -0.147, "mean_absolute_difference_as_percent_of_the_mean_size": 13.9, "mean_absolute_difference_in_changes_between_members_as_percent_of_their_mean_size": 18.8}}}, {"quantity": "the energy of the fastest reaction's top on the layer with one molecule missing, from the reactants, in eV", "methods_and_checks": ["Plane-wave PAW DFT on slabs in the DFT code. Learned potentials proposed the structures, r²SCAN+rVV10 converged them, and any other method is a single point on those. Energies have no zero-point terms. Each member has the fastest of its searched reactions, by transition-state theory at 250 °C and 10 Pa, so the sort can change along the series. A product can fall back until its by-product leaves, or until a further step uses it up, which is assumed to take a second. An H atom that splits off an arriving molecule on a metal is assumed not to return. The layer is one packing in a small periodic cell, on an ideal slab, and a missing molecule repeats in every cell. A real layer has a range of gaps, and boundaries and dirt, and can spread aside to make room. A co-reactant can also change it, as by hydrolysing a silane's remaining ligands. So these numbers don't say whether a real film grows. No barrier in a layer has been checked against a measurement. Forty cases on layers were searched again, from another seed and with twice the effort. In r²SCAN+rVV10, 76 bound states moved by 0.06 eV on average (5% of the binding), and three were lower by 0.2 to 0.9 eV. 126 reactions' tops moved by 0.15 eV (13% of their mean distance from the gas's level): 12 were lower by 0.2 to 1.3 eV, and 14 higher by 0.2 to 1.0. So the fastest rate at 250 °C moved over a hundredfold on 17 of 75 faces. Both searches share their potentials and their rules for sites, and can miss the same path. These are calculated steps on ideal slabs, and no forecast of whether or where a film grows, even where the methods agree. A rule that we built on such steps called 22 of 50 published cases of selective deposition rightly (44%), where always saying “no selectivity” gets 25."], "members": [{"member": "bare Cu(111)", "note": "HfCp(NMe₂)₃ → C₁₁H₂₂HfN₃* + H*, by C–H scission. Its product has a HfC₁₁H₂₂N₃ with no bond to the face or the layer. Whether that would stay wasn't calculated. Somewhere on its path inhibitors have moved across the face, with no barrier calculated for that.", "r²SCAN+rVV10": 0.68, "rev-vdW-DF2": 1.02, "optB88-vdW": 0.74}, {"member": "bare Ru(0001)", "note": "HfCp(NMe₂)₃ → C₁₁H₂₂HfN₃* + H*, by C–H scission. Its product has a HfC₁₁H₂₂N₃ with no bond to the face or the layer. Whether that would stay wasn't calculated.", "r²SCAN+rVV10": 0.41, "rev-vdW-DF2": 0.63, "optB88-vdW": 0.33}, {"member": "bare W(110)", "note": "HfCp(NMe₂)₃ → C₁₁H₂₂HfN₃* + H*, by C–H scission.", "r²SCAN+rVV10": -0.81, "rev-vdW-DF2": -0.4, "optB88-vdW": -0.54}], "agreement": {"margin": 0.1, "all methods": {"on_each_member's_sign": {"agree": 3, "disagree": 0}, "on_each_pair's_order": {"agree": 3, "disagree": 0}}, "rev-vdW-DF2 against r²SCAN+rVV10": {"on_each_member's_sign": {"agree": 3, "disagree": 0}, "on_each_pair's_order": {"agree": 3, "disagree": 0}, "mean_difference": 0.323, "mean_absolute_difference_as_percent_of_the_mean_size": 51.1, "mean_absolute_difference_in_changes_between_members_as_percent_of_their_mean_size": 12.8}, "optB88-vdW against r²SCAN+rVV10": {"on_each_member's_sign": {"agree": 3, "disagree": 0}, "on_each_pair's_order": {"agree": 3, "disagree": 0}, "mean_difference": 0.0833, "mean_absolute_difference_as_percent_of_the_mean_size": 21.6, "mean_absolute_difference_in_changes_between_members_as_percent_of_their_mean_size": 23.5}}}]}